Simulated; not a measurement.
{"formula": "Sc6Ag5Zn", "space_group": "Cmmm", "property": "Bader charges", "method": {"name": "r²SCAN, with Bader's analysis of the density", "program": "our DFT code", "known_error": "In our tests on over 100 crystals, our DFT code's and VASP's mean charges of an element differed by 0.01 e in the median, and by about 0.3 e at most, in perchlorates, where our DFT code's match a calculation with all the electrons."}, "notes": ["Sites are numbered by element in the order of the structure's list, and are given only where an element's atoms differ by 0.05 e or more.", "A Bader charge is not an oxidation state: in a salt it's usually smaller, and in an alloy it also counts how the atoms share the space.", "Our own script averages the atoms' charges, and gives any maximum of the density on a bond between two like atoms of a non-metal or metalloid to those atoms.", "Electrons between the atoms, as in an electride, count as an atom's unless the density has a maximum there."], "values": {"mean_charges_e": {"Sc": 1.53, "Ag": -1.57, "Zn": -1.34}, "charges_of_unlike_sites_e": {"Ag1": -1.6, "Ag2": -1.53, "Ag3": -1.6}, "mean_basin_volumes_Å3": {"Sc": 12.2, "Ag": 27.7, "Zn": 24.7}}, "structure": {"cell": {"a": 4.807, "b": 14.421, "c": 6.82}, "sites": [["Sc", "4k", 0, 0, 0.253], ["Sc", "8n", 0, 0.3346, 0.2519], ["Ag", "2b", 0.5, 0, 0], ["Ag", "4i", 0, 0.1681, 0], ["Ag", "4j", 0, 0.1648, 0.5], ["Zn", "2c", 0.5, 0, 0.5]], "relaxed_in": "r²SCAN", "starting_structure": "a guess, made by putting other elements into another crystal's structure, and relaxing or resizing it with learned potentials"}, "ground_state": {"method": "r²SCAN", "program": "our DFT code", "energy_above_hull_meV_per_atom": 2, "magnetic_order": "none"}, "run_times": {"this_property": ["Our DFT code, r²SCAN single point with Bader charges (12 atoms, 420 k-points): 14 s on 16 vCPUs (AMD EPYC)."]}}